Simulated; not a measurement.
{"formula": "Ba5Os2O9Br2", "space_group": "P6_3/mmc", "property": "magnetic ground state among collinear orders", "method": {"name": "r²SCAN", "program": "dft", "known_error": "On insulators without a U in our tests, it told rightly whether a magnet has a net moment or is an antiferromagnet in 124 of 135, missed measured ordered moments by 0.4 μB on average, and gave an order to 9 of 22 that really have none. Its competing phases and elements may have used any of our builds. Put on one zero, their energies agreed within 0.13 meV per atom in nine of ten, but about one magnetic run in fifty ended in another state."}, "notes": ["The moments are spins alone, and a site's is that within a sphere whose radius is about 0.4 of its atom's shortest bond. That holds only a third to three quarters of a 4d or 5d ion's spin.", "A label such as O2 counts that element's sites, in the structure's order.", "The values with spin–orbit coupling rest on a further run, with no atom moved and the spins started along c. All the others leave it out.", "With spin–orbit coupling a gap in r²SCAN is usually too narrow, so it needn't be nearer the real one than the gap without.", "The magnetic orders were compared without spin–orbit coupling, which is strong on Os, and can change which is lowest."], "caution": "Some of these results are doubtful; see the notes after them.", "values": {"magnetic_order": "antiferromagnetic", "kind_of_order_is_decided_in_this_method": true, "net_moment_μB_per_formula_unit": 0.0, "site_moments_μB": {"Os": [1.03, -1.03], "O2": [0.16, -0.16]}, "with_spin_orbit": {"sizes_of_spin_moments_μB": {"Os": 1.01, "O": {"from": 0.0, "to": 0.16}}}, "without_it_on_the_same_k_points": {"sizes_of_spin_moments_μB": {"Os": 1.03, "O": {"from": 0.0, "to": 0.17}}}, "list_of_orders": [{"order": "the ground state's order (spins opposed in all of the Os–Os pairs at 2.52 Å, 2/3 at 5.90 Å and none at 10.25 Å)", "energy_meV_per_magnetic_atom": -43}, {"order": "spins opposed in all of the Os–Os pairs at 2.52 Å, 2/3 at 5.90 Å and all at 10.25 Å", "energy_meV_per_magnetic_atom": -43}, {"order": "spins opposed in all of the Os–Os pairs at 2.52 Å, none at 5.90 Å and all at 10.25 Å", "energy_meV_per_magnetic_atom": -28}, {"order": "spins opposed in all of the Os–Os pairs at 2.52 Å, none at 5.90 Å and none at 10.25 Å", "energy_meV_per_magnetic_atom": -28}, {"order": "parallel spins", "energy_meV_per_magnetic_atom": 0}]}, "structure": {"cell": {"a": 5.889, "c": 25.6}, "sites": [["Ba", "2c", "1/3", "2/3", 0.25], ["Ba", "4f", "1/3", "2/3", 0.089], ["Ba", "4f", "1/3", "2/3", 0.672], ["Os", "4e", 0, 0, 0.1995], ["O", "6h", 0.8413, 0.6826, 0.25], ["O", "12k", 0.1578, 0.3156, 0.1603], ["Br", "4f", "1/3", "2/3", 0.5449]], "relaxed_in": "r²SCAN", "starting_structure": "a guess, made by putting other elements into another crystal's structure, and relaxing or resizing it with learned potentials"}, "ground_state": {"method": "r²SCAN", "program": "dft", "energy_above_hull_meV_per_atom": 0}, "notes_on_the_results": {"notes": ["By their coarse meshes of k-points, the list's energies can be several meV off.", "Spins are opposed in all of the Os–Os pairs at 2.58 Å. The spins form (102) layers 1.0 to 3.8 Å apart, two up and two down.", "This is the lowest state found from 11 collinear starts. The list's distances and energies, per Os, are from rougher runs with fewer k-points, on the structure relaxed from parallel spins. With the two compared states relaxed and with the full k-points, this state lies 52 meV per Os below parallel spins. The list leaves out further states, from −14.2 up.", "The ground state's band edges weren't searched for again with spin–orbit coupling, so its gap with that may be too wide.", "Without a U, the gap in r²SCAN of a compound with moments on an open d shell can be several times too narrow."]}}